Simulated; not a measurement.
{"material": "amorphous Si₄₇Y₃₈Mg₁₅ oxide", "family": "silicate, aluminate and oxynitride glasses", "design": {"Al": 0, "Mg": 15, "Sr": 0, "La": 0, "Y": 38, "Sc": 0, "Ta": 0, "Ti": 0, "nitrogen": 0}, "nominal_atomic_percent": {"Si": 17.67, "Y": 14.29, "Mg": 5.64, "O": 62.41}, "method": "One small cell of this glass, which a learned potential quenched from the melt. r²SCAN in the DFT code relaxed the atoms without spin, in a cell whose volume the potential had set, and HSE06 was run on the result. A gap lies between a cell's highest filled and lowest empty levels at Γ, so tail and defect states count. The formation energy is from the elements' crystals and O₂ and N₂ molecules, with no correction. The quench is many orders of magnitude faster than any real melt's, and the glass has no hydrogen or pores, so a deposited film may be denser or lighter. This composition may crystallise or unmix when it is really melted.", "check_against_measurements": "None of these values has been checked against measurements.", "atoms_in_the_cell": {"Mg": 4, "O": 50, "Si": 14, "Y": 12}, "shows_crystalline_order": false, "formation_energy_ev_per_atom": -3.286, "r2scan_gap_ev": 4.474, "hse06_gap_ev": 5.516, "relaxation": {"converged": true, "steps": 7, "energy_change_ev": -0.097, "largest_force_left_ev_per_angstrom": 0.021}, "structure_from_the_learned_potential": {"cubic_cell_side_angstrom": 10.209, "positions_angstrom": {"Mg": [[4.542, 0.163, 7.529], [1.584, 8.401, 7.543], [4.891, 4.505, 10.016], [0.714, 8.368, 0.481]], "O": [[8.045, 2.373, 4.912], [3.527, 8.622, 8.038], [4.739, 2.208, 3.314], [1.512, 2.005, 4.946], [8.118, 3.882, 7.027], [2.804, 5.205, 2.798], [1.541, 10.167, 6.605], [5.876, 7.501, 5.027], [6.72, 8.618, 9.991], [3.018, 1.367, 8.943], [3.103, 3.951, 5.726], [9.378, 7.206, 0.18], [5.661, 5.058, 6.943], [0.997, 3.24, 7.276], [3.484, 0.13, 1.147], [2.24, 9.93, 4.02], [9.77, 9.32, 4.207], [8.182, 8.495, 6.044], [5.289, 0.412, 9.577], [0.136, 2.038, 0.088], [2.328, 7.368, 0.151], [6.684, 4.231, 9.233], [6.363, 0.082, 1.841], [9.428, 2.591, 2.453], [1.827, 2.915, 1.874], [5.983, 9.026, 7.09], [4.632, 2.563, 0.636], [7.979, 6.25, 7.852], [8.901, 1.361, 7.352], [4.637, 8.01, 2.216], [8.286, 5.047, 1.517], [6.197, 4.57, 4.172], [1.095, 8.077, 2.506], [9.669, 4.702, 9.552], [5.165, 4.659, 1.737], [3.899, 0.832, 5.666], [6.544, 9.988, 4.51], [9.12, 6.639, 4.17], [1.805, 6.199, 8.054], [0.514, 0.421, 2.134], [3.26, 6.874, 5.005], [0.602, 5.347, 1.642], [2.642, 4.708, 0.079], [4.3, 6.217, 9.164], [7.933, 0.845, 10.117], [6.967, 2.734, 2.079], [0.52, 4.532, 5.134], [0.24, 9.163, 8.874], [0.366, 7.452, 6.114], [6.278, 1.997, 6.854]], "Si": [[2.667, 6.125, 9.404], [7.853, 2.255, 6.556], [0.881, 9.478, 3.218], [1.591, 3.433, 5.761], [9.379, 7.925, 5.103], [2.018, 4.512, 1.595], [6.661, 10.176, 0.256], [3.936, 1.198, 0.025], [5.372, 3.09, 2.106], [0.496, 2.002, 1.646], [9.488, 5.678, 0.65], [2.317, 0.659, 5.405], [6.602, 8.806, 5.618], [7.023, 4.91, 7.788]], "Y": [[8.24, 3.05, 0.193], [1.413, 6.328, 4.077], [10.092, 5.196, 7.412], [4.462, 6.989, 6.8], [4.805, 6.208, 3.423], [7.931, 0.979, 3.217], [5.062, 3.142, 5.426], [0.671, 1.212, 8.317], [8.367, 8.354, 8.561], [8.272, 4.403, 3.634], [4.362, 8.332, 0.079], [4.573, 9.975, 3.198]]}}, "structure_relaxed_by_dft": {"cubic_cell_side_angstrom": 10.209, "positions_angstrom": {"Mg": [[4.55, 0.145, 7.525], [1.591, 8.404, 7.536], [4.902, 4.479, 9.989], [0.725, 8.349, 0.482]], "O": [[7.985, 2.397, 4.914], [3.531, 8.602, 8.022], [4.737, 2.201, 3.298], [1.554, 2.024, 4.975], [8.15, 3.867, 7.037], [2.796, 5.214, 2.793], [1.56, 10.185, 6.626], [5.857, 7.523, 4.996], [6.747, 8.613, 9.992], [3.015, 1.337, 8.918], [3.156, 3.946, 5.792], [9.393, 7.197, 0.173], [5.699, 5.07, 6.941], [1.021, 3.238, 7.293], [3.463, 0.119, 1.137], [2.23, 9.923, 4.04], [9.758, 9.341, 4.201], [8.181, 8.491, 6.04], [5.264, 0.341, 9.58], [0.137, 2.033, 0.081], [2.347, 7.366, 0.165], [6.701, 4.226, 9.228], [6.349, 0.08, 1.832], [9.405, 2.611, 2.433], [1.8, 2.937, 1.895], [5.984, 9.007, 7.086], [4.638, 2.528, 0.606], [8.012, 6.241, 7.858], [8.91, 1.325, 7.305], [4.625, 8.012, 2.208], [8.243, 5.074, 1.518], [6.212, 4.612, 4.184], [1.097, 8.119, 2.493], [9.654, 4.678, 9.585], [5.132, 4.631, 1.724], [3.918, 0.806, 5.665], [6.546, 9.998, 4.517], [9.125, 6.658, 4.17], [1.789, 6.221, 8.076], [0.511, 0.448, 2.141], [3.254, 6.857, 5.002], [0.567, 5.369, 1.674], [2.594, 4.702, 0.077], [4.287, 6.19, 9.158], [7.911, 0.849, 10.074], [6.945, 2.726, 2.062], [0.59, 4.564, 5.172], [0.246, 9.169, 8.885], [0.386, 7.492, 6.095], [6.278, 1.985, 6.889]], "Si": [[2.663, 6.12, 9.418], [7.843, 2.244, 6.566], [0.875, 9.502, 3.221], [1.639, 3.446, 5.791], [9.385, 7.941, 5.105], [1.983, 4.533, 1.6], [6.665, 10.17, 0.248], [3.929, 1.172, 10.209], [5.349, 3.068, 2.079], [0.477, 2.027, 1.643], [9.465, 5.669, 0.66], [2.33, 0.663, 5.417], [6.602, 8.806, 5.613], [7.05, 4.902, 7.786]], "Y": [[8.226, 3.05, 0.208], [1.415, 6.347, 4.062], [10.124, 5.178, 7.435], [4.476, 6.988, 6.79], [4.799, 6.21, 3.41], [7.905, 1.002, 3.232], [5.096, 3.127, 5.416], [0.669, 1.197, 8.306], [8.38, 8.339, 8.574], [8.248, 4.458, 3.649], [4.358, 8.329, 0.062], [4.565, 9.969, 3.173]]}}, "run_times": ["a learned potential's quench at 7 K/ps in LAMMPS, 4 melts to a run, 4 runs (399 to 402 atoms): 3,984 to 4,621 s each on 4 vCPUs (AMD EPYC).", "a learned potential's quench of 6 small cells in LAMMPS (80 atoms): 334 s on 4 vCPUs (AMD EPYC).", "r²SCAN relaxation, 6 runs (77 to 82 atoms): 17 to 51 s each on 16 vCPUs (AMD EPYC, Intel Xeon).", "r²SCAN single point, 6 runs (77 to 82 atoms): 5 to 11 s each on 16 vCPUs (AMD EPYC, Intel Xeon).", "HSE06 single point, 6 runs (77 to 82 atoms): 15 to 22 s each on 16 vCPUs (AMD EPYC, Intel Xeon)."]}